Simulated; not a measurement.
{"formula": "SrPtP2O7", "space_group": "Imma", "property": "Bader charges", "method": {"name": "r²SCAN, with Bader's analysis of the density", "program": "our DFT code", "known_error": "In our tests on over 100 crystals, our DFT code's and VASP's mean charges of an element differed by 0.01 e in the median, and by about 0.3 e at most, in perchlorates, where our DFT code's match a calculation with all the electrons."}, "notes": ["Sites are numbered by element in the order of the structure's list, and are given only where an element's atoms differ by 0.05 e or more.", "A Bader charge is not an oxidation state: in a salt it's usually smaller, and in an alloy it also counts how the atoms share the space.", "Our own script averages the atoms' charges, and gives any maximum of the density on a bond between two like atoms of a non-metal or metalloid to those atoms.", "The values leave out spin–orbit coupling."], "caution": "The crystal's structure or ground state is in some doubt; see the notes after the results.", "values": {"mean_charges_e": {"Sr": 1.75, "Pt": 0.93, "P": 3.86, "O": -1.49}, "charges_of_unlike_sites_e": {"O1": -1.6, "O2": -1.56, "O3": -1.42}, "mean_basin_volumes_Å3": {"Sr": 17.8, "Pt": 17.9, "P": 2.8, "O": 15.6}}, "structure": {"cell": {"a": 6.052, "b": 13.404, "c": 7.44}, "sites": [["Sr", "4a", 0, 0, 0], ["Pt", "4c", 0.25, 0.25, 0.25], ["P", "8h", 0, 0.1429, 0.5522], ["O", "4e", 0, 0.25, 0.6505], ["O", "8h", 0, 0.0629, 0.6898], ["O", "16j", 0.2128, 0.1402, 0.4369]], "relaxed_in": "r²SCAN", "starting_structure": "a guess, made by putting other elements into another crystal's structure, and relaxing or resizing it with learned potentials"}, "ground_state": {"method": "r²SCAN", "program": "our DFT code", "energy_above_hull_meV_per_atom": 3, "magnetic_order": "none"}, "notes_on_the_results": {"notes": ["The remaining notes are on the crystal's structure and ground state.", "The crystal's relaxation began in space group Pnma with 44 atoms in the primitive cell, and ended within 0.03 Å of the higher symmetry of space group Imma.", "In our tests on compounds of Rh, Ir, Pd, Pt or Au with oxygen or a halogen, so narrow a gap in r²SCAN was typically 45 to 65% narrower than HSE06's, which may itself be too wide."]}, "run_times": {"this_property": ["Our DFT code, r²SCAN single point with Bader charges (22 atoms, 135 k-points): 43 s on 4 vCPUs (AMD EPYC)."]}}